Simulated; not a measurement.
{"material": "P6₃/mmc Na₃Sb(0001) on R-3 CaSnO₃(0001)", "family": "junctions of semiconductors and insulators", "design": {"substrate": "CaSnO3 R-3", "film": "Na3Sb", "fit": 1}, "method": "One abrupt interface between two stoichiometric slabs in vacuum, at 0 K, with the film strained to the substrate. Indices are on the axes of each space group's standard setting. Each crystal was relaxed beforehand in r²SCAN+rVV10 in VASP. The learned potential PET-MAD ranked its faces and endings, and with D3 chose the arrangement, and but for magnetic metals and some other magnets set the film's thinning and inner displacements and each slab's far face, which DFT holds as they are. r²SCAN+rVV10 in our DFT code (PAW, 480 eV, dipole correction) relaxed up to 6 Å on each side of the interface, and the same atoms of each slab alone, for up to three pairs of endings. The values are those of the pair with the highest work of separation less the cost of its two cuts, which is the potential's less what the bare slabs gain in DFT. Band edges are those of the unstrained bulk crystals in HSE06, plus any spin–orbit shift from r²SCAN in VASP, lined up by the atoms' potentials in each slab's middle, and followed to the interface along any field there.", "check_against_measurements": {"summary": "The valence offsets were compared with published measurements on 103 pairs, whatever face was measured, and the conduction offsets on 40, many of them derived from measured gaps. They were 0.91 and 0.93 eV off (root mean square). Half of the valence offsets were within 0.38 eV, but 19 missed by over 1 eV, and the worst by 3.9 eV. Sorted afterwards, those with a face that is said to be made neutral by a partly filled plane, or with a warning of a field, did no better than predicting no change, and those with a gap of over 6 eV were about 1.2 eV off. The work and the dipole are unchecked. About a fifth of the library was added after this comparison: most of its magnets, ordered alloys and semimetals, every crystal of over 24 atoms, and those with Pr, Nd or a noble gas.", "properties": {"valence offset": {"bar": "missed, with a mean error in a change of 0.92 eV, against a bar of 0.35 and 1.76 for predicting no change", "least_change_taken_as_resolved": "0.95 eV"}, "conduction offset": {"bar": "missed, with a mean error in a change of 0.70 eV, against a bar of 0.35 and 1.42 for predicting no change", "least_change_taken_as_resolved": "0.95 eV"}}}, "known_limit": "Our DFT code often warns that a k-mesh, which is shifted off Γ, lacks the crystal's symmetry. For 107 bulk crystals with that warning, the HSE06 gaps were within 0.1 eV of VASP's. Its effect on the slabs is untested.", "warnings": ["Nothing tests how far the two crystals would react in time, or whether this interface could be grown. Other faces, endings or oxygen contents can give very different values."], "substrate": {"formula": "CaSnO3", "space_group": "R-3", "lattice_lengths_A": [5.504, 5.504, 15.254], "face": "(0001)", "cells_in_the_ending": 1, "outer_planes_before_relaxing": "Ca, O₃ at 0.9 Å, Sn at 1.9 Å, Sn at 2.3 Å", "on_the_relaxed_bare_face": "each element's outermost atom lies at a depth of 0.0 Å for Ca, 0.6 Å for O and 1.6 Å for Sn", "hse06_gap_eV": 4.8, "r2scan_rvv10_gap_without_spin_orbit_coupling_eV": 3.74, "spin_orbit_coupling_included": true, "bare_ionisation_energy_eV": 5.34, "bare_electron_affinity_eV": 0.54}, "film": {"formula": "Na3Sb", "space_group": "P6_3/mmc", "lattice_lengths_A": [5.298, 5.298, 9.427], "face": "(0001)", "cells_in_the_ending": 1, "outer_planes_before_relaxing": "Na, NaSb at 1.6 Å", "on_the_relaxed_bare_face": "each element's outermost atom lies at a depth of 0.0 Å for Na and 1.4 Å for Sb", "note": "The lattice lengths are the unstrained crystal's, and the bare levels the strained film's.", "hse06_gap_eV": 0.89, "r2scan_rvv10_gap_without_spin_orbit_coupling_eV": 0.99, "spin_orbit_coupling_included": true, "bare_ionisation_energy_eV": 3.26, "bare_electron_affinity_eV": 2.38}, "fit": "1 cell of Na₃Sb(0001) on 1 of CaSnO₃(0001), with [1-210] along [1-210], in 26.2 Å² and 60 atoms; the film is strained by +3.9% and +3.9% in the plane and −0.7% along its normal", "values": {"valence_offset_eV": 3.88, "conduction_offset_eV": -0.04, "work_of_separation_J_per_m2": 1.19, "shortest_distance_across_A": 2.46, "interface_dipole_eV": 1.8, "alignment": "between types I and II, as the two conduction edges are nearly level"}, "standard_errors": {}, "definitions": {"valence_offset_eV": "The film's valence edge less the substrate's.", "conduction_offset_eV": "The film's conduction edge less the substrate's.", "work_of_separation_J_per_m2": "The energy to part the interface into two relaxed slabs, with the film still strained.", "shortest_distance_across_A": "The shortest distance between an atom of the substrate and one of the film.", "interface_dipole_eV": "How far joining raises the film's levels against the substrate's, from where a common vacuum level puts them."}, "search": ["the learned potential PET-MAD, with D3's dispersion, relaxed 32 placings, and has a work of separation of 1.34 J/m² for this one", "CaSnO₃ ends, before relaxing and in one cell of its face, in Ca, O₃ at 0.9 Å, Sn at 1.9 Å, Sn at 2.3 Å", "Na₃Sb ends, before relaxing and in one cell of its face, in Na, NaSb at 1.6 Å"], "other_endings": [], "bonding": "shortest distance across 2.46 Å (Na–O, the film's atom first); contacts within 1.17 times their covalent radii and 0.7 Å of both atoms' shortest: Na–O 11.4 per nm² at 2.46 Å, Sb–Ca 3.8 per nm² at 3.07 Å, Na–Sn 3.8 per nm² at 3.14 Å", "structure": {"cell_A": [[5.504, 0.0, 0.0], [-2.752, 4.766, 0.0], [0.0, 0.0, 56.0]], "symbols": "Ca O O O Sn Sn O O O Ca Ca O O O Sn Sn O O O Ca Ca O O O Sn Sn O O O Ca Ca O O O Sn Sn O O O Ca Na Na Sb Na Na Na Sb Na Na Na Sb Na Na Na Sb Na Na Na Sb Na", "substrate_atoms": 40, "positions_from_the_learned_potential_A": [[-2.75, 4.77, 6.99], [1.07, 1.77, 7.66], [3.43, 0.04, 7.66], [3.75, 2.96, 7.66], [0.0, 3.18, 8.68], [2.75, 1.59, 8.9], [1.66, 3.0, 9.97], [-0.67, 4.7, 9.97], [-0.98, 1.83, 9.97], [-2.75, 4.76, 10.92], [-0.0, 3.18, 11.8], [3.88, 0.17, 12.73], [3.42, 3.27, 12.73], [0.96, 1.32, 12.73], [2.75, 1.59, 13.71], [0.0, 0.0, 14.09], [4.38, 1.42, 15.06], [2.09, 3.08, 15.06], [1.79, 0.26, 15.06], [-0.0, 3.18, 16.0], [2.75, 1.59, 16.88], [-1.63, 3.35, 17.82], [0.67, 1.68, 17.82], [0.96, 4.5, 17.82], [2.75, 4.77, 18.79], [0.0, 3.18, 19.17], [-1.12, 4.6, 20.14], [-0.67, 1.5, 20.14], [1.79, 3.44, 20.14], [2.75, 1.59, 21.05], [5.5, 0.0, 21.92], [1.09, 1.74, 22.94], [3.45, 0.08, 22.94], [3.71, 2.95, 22.94], [-0.0, 3.18, 23.94], [2.75, 1.59, 24.23], [1.62, 2.94, 25.28], [-0.6, 4.7, 25.28], [-1.02, 1.9, 25.28], [-0.0, 0.0, 25.84], [-0.03, 3.19, 49.01], [2.72, 1.6, 47.47], [5.47, 0.01, 47.64], [-0.03, 3.18, 45.94], [5.47, 0.0, 44.46], [2.72, 1.59, 42.88], [-0.03, 3.18, 42.88], [5.47, 0.0, 41.31], [-0.03, 3.18, 39.77], [2.72, 1.59, 38.2], [5.47, 0.0, 38.2], [-0.03, 3.18, 36.63], [5.47, 0.0, 35.09], [2.72, 1.59, 33.52], [-0.03, 3.18, 33.52], [5.47, 0.01, 31.96], [-0.03, 3.18, 30.33], [2.73, 1.59, 28.61], [5.48, 0.01, 28.93], [0.0, 3.18, 27.02]], "relaxed_positions_A": [[-2.75, 4.77, 6.99], [1.07, 1.77, 7.66], [3.43, 0.04, 7.66], [3.75, 2.96, 7.66], [0.0, 3.18, 8.68], [2.75, 1.59, 8.9], [1.66, 3.0, 9.97], [-0.67, 4.7, 9.97], [-0.98, 1.83, 9.97], [-2.75, 4.76, 10.92], [0.0, 3.18, 11.8], [3.88, 0.17, 12.73], [3.42, 3.27, 12.73], [0.96, 1.32, 12.73], [2.75, 1.59, 13.71], [0.0, 0.0, 14.09], [4.38, 1.42, 15.06], [2.09, 3.08, 15.06], [1.79, 0.26, 15.06], [0.0, 3.18, 16.0], [2.75, 1.59, 16.88], [-1.63, 3.35, 17.82], [0.67, 1.68, 17.82], [0.96, 4.5, 17.82], [2.75, 4.77, 18.79], [0.0, 3.18, 19.17], [-1.12, 4.6, 20.14], [-0.67, 1.5, 20.14], [1.79, 3.44, 20.14], [2.75, 1.59, 21.08], [5.5, 0.0, 21.95], [1.1, 1.75, 22.91], [3.43, 0.08, 22.91], [3.71, 2.93, 22.91], [-0.0, 3.18, 23.92], [2.75, 1.59, 24.22], [1.63, 2.96, 25.24], [-0.63, 4.7, 25.24], [-1.0, 1.88, 25.24], [-0.0, 0.0, 25.91], [-0.03, 3.19, 49.07], [2.73, 1.6, 47.53], [5.48, 0.01, 47.7], [-0.02, 3.18, 46.01], [5.48, 0.0, 44.52], [2.73, 1.59, 42.95], [-0.02, 3.18, 42.95], [5.48, 0.0, 41.38], [-0.03, 3.18, 39.83], [2.73, 1.59, 38.26], [5.48, 0.0, 38.26], [-0.03, 3.18, 36.69], [5.48, 0.0, 35.15], [2.73, 1.59, 33.58], [-0.02, 3.18, 33.58], [5.48, 0.0, 32.05], [-0.02, 3.18, 30.42], [2.74, 1.59, 28.77], [5.49, 0.0, 28.98], [-0.0, 3.18, 27.07]], "largest_force_eV_per_A": 0.023}, "run_times": ["structure search with the learned potential PET-MAD and D3 (60 atoms): 125 s on 16 vCPUs (AMD EPYC).", "r²SCAN+rVV10 potentials and edges of a bulk crystal in our DFT code, 2 runs (8 to 10 atoms): 6 to 9 s each on 16 vCPUs (AMD EPYC).", "HSE06 band edges of a bulk crystal in our DFT code, 2 runs (8 to 10 atoms): 10 to 25 s each on 16 vCPUs (AMD EPYC, Intel Xeon).", "r²SCAN+rVV10 relaxation of a slab in our DFT code (60 atoms): 394 s on 16 vCPUs (Intel Xeon).", "r²SCAN+rVV10 single point of a slab in our DFT code, 3 runs (20 to 60 atoms): 24 to 219 s each on 16 vCPUs (Intel Xeon).", "r²SCAN+rVV10 relaxation of a slab in our DFT code, 2 runs (20 to 40 atoms): 23 to 31 s each on 16 vCPUs (AMD EPYC, Intel Xeon)."]}